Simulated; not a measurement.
{"series": "Ideal strengths of fcc Al", "what_changes": "the load", "about": "These values are gathered from the members' own records, and the series may have further members that aren't given here. A pair of members is compared in the methods that have both. The methods disagree on it if two put it in opposite orders, each by more than any stated margin, and it's otherwise too close to tell if one is within that margin. Signs are counted likewise. A percentage is null where the mean size is within the margin. Agreement between methods doesn't show that they're right.", "quantities": [{"quantity": "the peak stress, in GPa", "methods_and_checks": [{"for": ["tension along [1 0 0]", "tension along [1 1 0]", "tension along [1 1 1]", "tension along [2 1 0]", "tension along [2 1 1]", "tension along [2 2 1]"], "about": "The ideal strength is the first peak of the true stress against the engineering strain, along a path that keeps the cell's periodicity and the symmetry that the load leaves. It is an upper bound for a crystal with no defects, and real ones usually fail far below it. Each functional followed its own path in VASP 6.6.1 (a patched build). On the cases calculated so far, the main method missed its check against published measurements, most of them taken from abstracts or at second hand: the limit in tension should be at least the strength of the best whiskers, nanowires and sheets, and was 2.4 times that at the median of 31 axes. But it was over 10% below in 5, mostly fcc metals along [1 1 0], whose measurements are themselves doubtful. Over all, the order was right in 84% of the pairs whose measurements differ by over 30%."}, {"for": ["compression along [1 0 0]", "compression along [1 1 0]", "compression along [1 1 1]", "uniaxial strain normal to (1 0 0)", "uniaxial strain normal to (1 1 0)", "uniaxial strain normal to (1 1 1)", "biaxial tension in (1 0 0)", "biaxial tension in (1 1 0)", "biaxial tension in (1 1 1)", "hydrostatic tension"], "about": "The ideal strength is the first peak of the true stress against the engineering strain, along a path that keeps the cell's periodicity and the symmetry that the load leaves. It is an upper bound for a crystal with no defects, and real ones usually fail far below it. Each functional followed its own path in VASP 6.6.1 (a patched build). Values of this sort haven't been checked against measurements."}, {"for": ["shear on (0 0 1) along [1 0 0]", "shear on (0 0 1) along [1 1 0]", "shear on (1 1 0) along [0 0 1]", "shear on (1 1 0) along [1 -1 0]", "shear on (1 1 1) along [-1 -1 2]", "shear on (1 1 1) along [1 -1 0]", "shear on (1 1 1) along [1 1 -2]"], "about": "The ideal strength is the first peak of the true stress against the engineering strain, along a path that keeps the cell's periodicity and the symmetry that the load leaves. It is an upper bound for a crystal with no defects, and real ones usually fail far below it. Each functional followed its own path in VASP 6.6.1 (a patched build). On the cases calculated so far, the main method missed its check against published measurements, most of them taken from abstracts or at second hand: a crystal's lowest limit in shear differed from the stress at an indenter's first pop-in by 38% (1.9 GPa) at the median of 22 crystals, and was the higher in 12, and the order was right in 83% of the pairs whose measurements differ by over 30%."}], "members": [{"member": "tension along [1 0 0]", "note": "In r²SCAN the path becomes unstable at about 17.6% strain and 12.3 GPa, which is 80% of its highest stress, by a soft phonon at q = (0.5, 0.5, -0.5). Beyond that the crystal would leave this path. It may fail there, or turn into a less symmetric form that carries more, which wasn't followed.", "r2SCAN": 15.3, "PBEsol": 13.4, "RPBE": 11.9}, {"member": "tension along [1 1 0]", "r2SCAN": 6.28, "PBEsol": 4.98, "RPBE": 4.5}, {"member": "tension along [1 1 1]", "note": "In r²SCAN the path becomes unstable at about 16.7% strain and 11.6 GPa, which is 94% of its highest stress, by a soft phonon at q = (0.5, 0.5, -0.5). Beyond that the crystal would leave this path. It may fail there, or turn into a less symmetric form that carries more, which wasn't followed.", "r2SCAN": 12.4, "PBEsol": 11.8, "RPBE": 10.2}, {"member": "tension along [2 1 0]", "r2SCAN": 6.97, "PBEsol": 5.54, "RPBE": 5.01}, {"member": "tension along [2 1 1]", "note": "In r²SCAN the path becomes unstable at about 14.4% strain and 9.16 GPa, which is 97% of its highest stress, by a soft phonon at q = (0.5, 0.5, -0.5). Beyond that the crystal would leave this path. It may fail there, or turn into a less symmetric form that carries more, which wasn't followed.", "r2SCAN": 9.45, "PBEsol": 7.43, "RPBE": 6.53}, {"member": "tension along [2 2 1]", "r2SCAN": 7.34, "PBEsol": 5.79, "RPBE": 5.21}, {"member": "compression along [1 0 0]", "r2SCAN": 9.4, "PBEsol": 8.27, "RPBE": 7.86}, {"member": "compression along [1 1 0]", "note": "In r²SCAN the path becomes unstable at about 12.8% strain and 33.6 GPa, which is 27% of its highest stress, by a soft phonon at q = (0.5, 0.5, -0.5). Beyond that the crystal would leave this path. It may fail there, or turn into a less symmetric form that carries more, which wasn't followed.", "r2SCAN": 125.5, "PBEsol": 118.5, "RPBE": 92.8}, {"member": "compression along [1 1 1]", "note": "In r²SCAN the path becomes unstable at about 13.6% strain and 19.1 GPa, which is 98% of its highest stress, by a soft phonon at q = (0.5, 0.5, -0.5). Beyond that the crystal would leave this path. It may fail there, or turn into a less symmetric form that carries more, which wasn't followed.", "r2SCAN": 19.5, "PBEsol": 14.8, "RPBE": 12.8}, {"member": "shear on (0 0 1) along [1 0 0]", "note": "In r²SCAN the path becomes unstable at about 17.0% strain and 5.88 GPa, which is 99% of its highest stress, by a long elastic wave that runs along about (0.6, -0.6, 0.5) in x, y and z and moves the atoms along (-0.6, -0.6, -0.5). Beyond that the crystal would leave this path. It may fail there, or turn into a less symmetric form that carries more, which wasn't followed.", "r2SCAN": 5.92, "PBEsol": 4.62, "RPBE": 4.11}, {"member": "shear on (0 0 1) along [1 1 0]", "note": "In r²SCAN the path becomes unstable at about 20.3% strain and 6.82 GPa, which is 99% of its highest stress, by a soft phonon at q = (0, 0, 1). Beyond that the crystal would leave this path. It may fail there, or turn into a less symmetric form that carries more, which wasn't followed.", "r2SCAN": 6.91, "PBEsol": 5.34, "RPBE": 4.67}, {"member": "shear on (1 1 0) along [0 0 1]", "note": "In r²SCAN the path becomes unstable at about 20.3% strain and 8.59 GPa, which is 84% of its highest stress, by a soft phonon at q = (0, 0, 1). Beyond that the crystal would leave this path. It may fail there, or turn into a less symmetric form that carries more, which wasn't followed.", "r2SCAN": 10.3, "PBEsol": 8.57, "RPBE": 7.43}, {"member": "shear on (1 1 0) along [1 -1 0]", "note": "In r²SCAN the path becomes unstable at about 19.6% strain and 6.04 GPa, which is 99% of its highest stress, by a soft phonon at q = (0.5, -0.5, 0.5). Beyond that the crystal would leave this path. It may fail there, or turn into a less symmetric form that carries more, which wasn't followed.", "r2SCAN": 6.1, "PBEsol": 5.3, "RPBE": 5.0}, {"member": "shear on (1 1 1) along [-1 -1 2]", "note": "In r²SCAN the path becomes unstable at about 16.9% strain and 6.39 GPa, which is 92% of its highest stress, by a soft phonon at q = (0.5, 0.5, 0.5). Beyond that the crystal would leave this path. It may fail there, or turn into a less symmetric form that carries more, which wasn't followed.", "r2SCAN": 6.98, "PBEsol": 5.3, "RPBE": 4.66}, {"member": "shear on (1 1 1) along [1 -1 0]", "note": "In r²SCAN the path becomes unstable at about 15.2% strain and 4.49 GPa, which is 95% of its highest stress, by a soft phonon at q = (0.5, 0.5, 0.5). Beyond that the crystal would leave this path. It may fail there, or turn into a less symmetric form that carries more, which wasn't followed.", "r2SCAN": 4.74, "PBEsol": 3.8, "RPBE": 3.45}, {"member": "shear on (1 1 1) along [1 1 -2]", "note": "In r²SCAN the path becomes unstable at about 15.3% strain and 3.93 GPa, which is 95% of its highest stress, by a soft phonon at q = (0.5, 0.5, 0.5). Beyond that the crystal would leave this path. It may fail there, or turn into a less symmetric form that carries more, which wasn't followed.", "r2SCAN": 4.15, "PBEsol": 3.36, "RPBE": 3.06}, {"member": "uniaxial strain normal to (1 0 0)", "note": "In r²SCAN the path becomes unstable at about 21.0% strain and 14.0 GPa, which is 94% of its highest stress, by a soft phonon at q = (0, 0.5, 0). Beyond that the crystal would leave this path. It may fail there, or turn into a less symmetric form that carries more, which wasn't followed.", "r2SCAN": 14.9, "PBEsol": 13.2, "RPBE": 11.8}, {"member": "uniaxial strain normal to (1 1 0)", "note": "In r²SCAN the path becomes unstable at about 15.6% strain and 10.9 GPa, which is 91% of its highest stress, by a soft phonon at q = (0.5, 0.5, -0.5). Beyond that the crystal would leave this path. It may fail there, or turn into a less symmetric form that carries more, which wasn't followed. The functionals peak at very different strains, so they may not fail in the same way.", "r2SCAN": 12.0, "PBEsol": 11.8, "RPBE": 10.4}, {"member": "uniaxial strain normal to (1 1 1)", "note": "In r²SCAN the path becomes unstable at about 17.5% strain and 12.4 GPa, which is 97% of its highest stress, by a soft phonon at q = (1, 0, 0). Beyond that the crystal would leave this path. It may fail there, or turn into a less symmetric form that carries more, which wasn't followed.", "r2SCAN": 12.7, "PBEsol": 11.9, "RPBE": 10.5}, {"member": "biaxial tension in (1 0 0)", "r2SCAN": 7.55, "PBEsol": 6.37, "RPBE": 5.94}, {"member": "biaxial tension in (1 1 0)", "note": "In r²SCAN the path becomes unstable at about 12.3% strain and 11.7 GPa, which is 92% of its highest stress, by a soft phonon at q = (0.5, 0.5, -0.5). Beyond that the crystal would leave this path. It may fail there, or turn into a less symmetric form that carries more, which wasn't followed.", "r2SCAN": 12.6, "PBEsol": 12.1, "RPBE": 10.7}, {"member": "biaxial tension in (1 1 1)", "r2SCAN": 8.43, "PBEsol": 6.87, "RPBE": 5.91}, {"member": "hydrostatic tension", "r2SCAN": 13.6, "PBEsol": 12.6, "RPBE": 11.3}], "agreement": {"margin": 0.2, "all methods": {"on_each_member's_sign": {"agree": 23, "disagree": 0}, "on_each_pair's_order": {"agree": 233, "disagree": 3, "too_close_to_tell": 17}}, "PBEsol against r2SCAN": {"on_each_member's_sign": {"agree": 23, "disagree": 0}, "on_each_pair's_order": {"agree": 239, "disagree": 0, "too_close_to_tell": 14}, "mean_difference": -1.63, "mean_absolute_difference_as_percent_of_the_mean_size": 11.0, "mean_absolute_difference_in_changes_between_members_as_percent_of_their_mean_size": 8.8}, "RPBE against r2SCAN": {"on_each_member's_sign": {"agree": 23, "disagree": 0}, "on_each_pair's_order": {"agree": 234, "disagree": 3, "too_close_to_tell": 16}, "mean_difference": -3.62, "mean_absolute_difference_as_percent_of_the_mean_size": 24.6, "mean_absolute_difference_in_changes_between_members_as_percent_of_their_mean_size": 25.6}}}, {"quantity": "the strain at the peak, in per cent", "methods_and_checks": [{"for": ["tension along [1 0 0]", "tension along [1 1 0]", "tension along [1 1 1]", "tension along [2 1 0]", "tension along [2 1 1]", "tension along [2 2 1]"], "about": "The ideal strength is the first peak of the true stress against the engineering strain, along a path that keeps the cell's periodicity and the symmetry that the load leaves. It is an upper bound for a crystal with no defects, and real ones usually fail far below it. Each functional followed its own path in VASP 6.6.1 (a patched build). On the cases calculated so far, the main method missed its check against published measurements, most of them taken from abstracts or at second hand: the limit in tension should be at least the strength of the best whiskers, nanowires and sheets, and was 2.4 times that at the median of 31 axes. But it was over 10% below in 5, mostly fcc metals along [1 1 0], whose measurements are themselves doubtful. Over all, the order was right in 84% of the pairs whose measurements differ by over 30%."}, {"for": ["compression along [1 0 0]", "compression along [1 1 0]", "compression along [1 1 1]", "uniaxial strain normal to (1 0 0)", "uniaxial strain normal to (1 1 0)", "uniaxial strain normal to (1 1 1)", "biaxial tension in (1 0 0)", "biaxial tension in (1 1 0)", "biaxial tension in (1 1 1)", "hydrostatic tension"], "about": "The ideal strength is the first peak of the true stress against the engineering strain, along a path that keeps the cell's periodicity and the symmetry that the load leaves. It is an upper bound for a crystal with no defects, and real ones usually fail far below it. Each functional followed its own path in VASP 6.6.1 (a patched build). Values of this sort haven't been checked against measurements."}, {"for": ["shear on (0 0 1) along [1 0 0]", "shear on (0 0 1) along [1 1 0]", "shear on (1 1 0) along [0 0 1]", "shear on (1 1 0) along [1 -1 0]", "shear on (1 1 1) along [-1 -1 2]", "shear on (1 1 1) along [1 -1 0]", "shear on (1 1 1) along [1 1 -2]"], "about": "The ideal strength is the first peak of the true stress against the engineering strain, along a path that keeps the cell's periodicity and the symmetry that the load leaves. It is an upper bound for a crystal with no defects, and real ones usually fail far below it. Each functional followed its own path in VASP 6.6.1 (a patched build). On the cases calculated so far, the main method missed its check against published measurements, most of them taken from abstracts or at second hand: a crystal's lowest limit in shear differed from the stress at an indenter's first pop-in by 38% (1.9 GPa) at the median of 22 crystals, and was the higher in 12, and the order was right in 83% of the pairs whose measurements differ by over 30%."}], "members": [{"member": "tension along [1 0 0]", "note": "In r²SCAN the path becomes unstable at about 17.6% strain and 12.3 GPa, which is 80% of its highest stress, by a soft phonon at q = (0.5, 0.5, -0.5). Beyond that the crystal would leave this path. It may fail there, or turn into a less symmetric form that carries more, which wasn't followed.", "r2SCAN": 30.0, "PBEsol": 37.5, "RPBE": 35.0}, {"member": "tension along [1 1 0]", "r2SCAN": 12.5, "PBEsol": 13.8, "RPBE": 15.0}, {"member": "tension along [1 1 1]", "note": "In r²SCAN the path becomes unstable at about 16.7% strain and 11.6 GPa, which is 94% of its highest stress, by a soft phonon at q = (0.5, 0.5, -0.5). Beyond that the crystal would leave this path. It may fail there, or turn into a less symmetric form that carries more, which wasn't followed.", "r2SCAN": 22.5, "PBEsol": 30.0, "RPBE": 30.0}, {"member": "tension along [2 1 0]", "r2SCAN": 12.5, "PBEsol": 15.0, "RPBE": 15.0}, {"member": "tension along [2 1 1]", "note": "In r²SCAN the path becomes unstable at about 14.4% strain and 9.16 GPa, which is 97% of its highest stress, by a soft phonon at q = (0.5, 0.5, -0.5). Beyond that the crystal would leave this path. It may fail there, or turn into a less symmetric form that carries more, which wasn't followed.", "r2SCAN": 17.5, "PBEsol": 17.5, "RPBE": 17.5}, {"member": "tension along [2 2 1]", "r2SCAN": 12.5, "PBEsol": 12.5, "RPBE": 12.5}, {"member": "compression along [1 0 0]", "r2SCAN": 11.2, "PBEsol": 11.3, "RPBE": 11.3}, {"member": "compression along [1 1 0]", "note": "In r²SCAN the path becomes unstable at about 12.8% strain and 33.6 GPa, which is 27% of its highest stress, by a soft phonon at q = (0.5, 0.5, -0.5). Beyond that the crystal would leave this path. It may fail there, or turn into a less symmetric form that carries more, which wasn't followed.", "r2SCAN": 25.0, "PBEsol": 25.5, "RPBE": 24.0}, {"member": "compression along [1 1 1]", "note": "In r²SCAN the path becomes unstable at about 13.6% strain and 19.1 GPa, which is 98% of its highest stress, by a soft phonon at q = (0.5, 0.5, -0.5). Beyond that the crystal would leave this path. It may fail there, or turn into a less symmetric form that carries more, which wasn't followed.", "r2SCAN": 14.0, "PBEsol": 14.0, "RPBE": 14.0}, {"member": "shear on (0 0 1) along [1 0 0]", "note": "In r²SCAN the path becomes unstable at about 17.0% strain and 5.88 GPa, which is 99% of its highest stress, by a long elastic wave that runs along about (0.6, -0.6, 0.5) in x, y and z and moves the atoms along (-0.6, -0.6, -0.5). Beyond that the crystal would leave this path. It may fail there, or turn into a less symmetric form that carries more, which wasn't followed.", "r2SCAN": 17.5, "PBEsol": 17.5, "RPBE": 17.5}, {"member": "shear on (0 0 1) along [1 1 0]", "note": "In r²SCAN the path becomes unstable at about 20.3% strain and 6.82 GPa, which is 99% of its highest stress, by a soft phonon at q = (0, 0, 1). Beyond that the crystal would leave this path. It may fail there, or turn into a less symmetric form that carries more, which wasn't followed.", "r2SCAN": 22.5, "PBEsol": 21.0, "RPBE": 21.0}, {"member": "shear on (1 1 0) along [0 0 1]", "note": "In r²SCAN the path becomes unstable at about 20.3% strain and 8.59 GPa, which is 84% of its highest stress, by a soft phonon at q = (0, 0, 1). Beyond that the crystal would leave this path. It may fail there, or turn into a less symmetric form that carries more, which wasn't followed.", "r2SCAN": 31.5, "PBEsol": 31.5, "RPBE": 29.6}, {"member": "shear on (1 1 0) along [1 -1 0]", "note": "In r²SCAN the path becomes unstable at about 19.6% strain and 6.04 GPa, which is 99% of its highest stress, by a soft phonon at q = (0.5, -0.5, 0.5). Beyond that the crystal would leave this path. It may fail there, or turn into a less symmetric form that carries more, which wasn't followed.", "r2SCAN": 20.0, "PBEsol": 21.0, "RPBE": 21.0}, {"member": "shear on (1 1 1) along [-1 -1 2]", "note": "In r²SCAN the path becomes unstable at about 16.9% strain and 6.39 GPa, which is 92% of its highest stress, by a soft phonon at q = (0.5, 0.5, 0.5). Beyond that the crystal would leave this path. It may fail there, or turn into a less symmetric form that carries more, which wasn't followed.", "r2SCAN": 22.6, "PBEsol": 22.7, "RPBE": 22.4}, {"member": "shear on (1 1 1) along [1 -1 0]", "note": "In r²SCAN the path becomes unstable at about 15.2% strain and 4.49 GPa, which is 95% of its highest stress, by a soft phonon at q = (0.5, 0.5, 0.5). Beyond that the crystal would leave this path. It may fail there, or turn into a less symmetric form that carries more, which wasn't followed.", "r2SCAN": 18.6, "PBEsol": 19.4, "RPBE": 19.6}, {"member": "shear on (1 1 1) along [1 1 -2]", "note": "In r²SCAN the path becomes unstable at about 15.3% strain and 3.93 GPa, which is 95% of its highest stress, by a soft phonon at q = (0.5, 0.5, 0.5). Beyond that the crystal would leave this path. It may fail there, or turn into a less symmetric form that carries more, which wasn't followed.", "r2SCAN": 19.0, "PBEsol": 19.5, "RPBE": 19.6}, {"member": "uniaxial strain normal to (1 0 0)", "note": "In r²SCAN the path becomes unstable at about 21.0% strain and 14.0 GPa, which is 94% of its highest stress, by a soft phonon at q = (0, 0.5, 0). Beyond that the crystal would leave this path. It may fail there, or turn into a less symmetric form that carries more, which wasn't followed.", "r2SCAN": 30.0, "PBEsol": 33.0, "RPBE": 33.0}, {"member": "uniaxial strain normal to (1 1 0)", "note": "In r²SCAN the path becomes unstable at about 15.6% strain and 10.9 GPa, which is 91% of its highest stress, by a soft phonon at q = (0.5, 0.5, -0.5). Beyond that the crystal would leave this path. It may fail there, or turn into a less symmetric form that carries more, which wasn't followed. The functionals peak at very different strains, so they may not fail in the same way.", "r2SCAN": 30.0, "PBEsol": 57.0, "RPBE": 54.0}, {"member": "uniaxial strain normal to (1 1 1)", "note": "In r²SCAN the path becomes unstable at about 17.5% strain and 12.4 GPa, which is 97% of its highest stress, by a soft phonon at q = (1, 0, 0). Beyond that the crystal would leave this path. It may fail there, or turn into a less symmetric form that carries more, which wasn't followed.", "r2SCAN": 21.0, "PBEsol": 27.0, "RPBE": 27.0}, {"member": "biaxial tension in (1 0 0)", "r2SCAN": 9.0, "PBEsol": 9.0, "RPBE": 8.7}, {"member": "biaxial tension in (1 1 0)", "note": "In r²SCAN the path becomes unstable at about 12.3% strain and 11.7 GPa, which is 92% of its highest stress, by a soft phonon at q = (0.5, 0.5, -0.5). Beyond that the crystal would leave this path. It may fail there, or turn into a less symmetric form that carries more, which wasn't followed.", "r2SCAN": 18.0, "PBEsol": 22.0, "RPBE": 20.0}, {"member": "biaxial tension in (1 1 1)", "r2SCAN": 12.0, "PBEsol": 12.0, "RPBE": 12.0}, {"member": "hydrostatic tension", "r2SCAN": 12.0, "PBEsol": 14.0, "RPBE": 14.0}], "agreement": {"margin": 2.0, "all methods": {"on_each_member's_sign": {"agree": 23, "disagree": 0}, "on_each_pair's_order": {"agree": 196, "disagree": 2, "too_close_to_tell": 55}}, "PBEsol against r2SCAN": {"on_each_member's_sign": {"agree": 23, "disagree": 0}, "on_each_pair's_order": {"agree": 197, "disagree": 1, "too_close_to_tell": 55}, "mean_difference": 2.71, "mean_absolute_difference_as_percent_of_the_mean_size": 14.8, "mean_absolute_difference_in_changes_between_members_as_percent_of_their_mean_size": 58.2}, "RPBE against r2SCAN": {"on_each_member's_sign": {"agree": 23, "disagree": 0}, "on_each_pair's_order": {"agree": 197, "disagree": 2, "too_close_to_tell": 54}, "mean_difference": 2.27, "mean_absolute_difference_as_percent_of_the_mean_size": 14.1, "mean_absolute_difference_in_changes_between_members_as_percent_of_their_mean_size": 55.3}}}]}